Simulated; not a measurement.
{"material": "P-4m2 InGaAs₂(100) [zincblende (110)] on Pm-3m CsBr(110)", "family": "junctions of semiconductors and insulators", "design": {"substrate": "CsBr", "film": "InGaAs2", "fit": 1}, "method": "One abrupt interface between two stoichiometric slabs in vacuum, at 0 K, with the film strained to the substrate. Indices are on the axes of each space group's standard setting. Each crystal was relaxed beforehand in r²SCAN+rVV10 in VASP. The learned potential PET-MAD ranked its faces and endings, and with D3 chose the arrangement, and but for magnetic metals and some other magnets set the film's thinning and inner displacements and each slab's far face, which DFT holds as they are. r²SCAN+rVV10 in our DFT code (PAW, 480 eV, dipole correction) relaxed up to 6 Å on each side of the interface, and the same atoms of each slab alone, for up to three pairs of endings. The values are those of the pair with the highest work of separation less the cost of its two cuts, which is the potential's less what the bare slabs gain in DFT. Band edges are those of the unstrained bulk crystals in HSE06, plus any spin–orbit shift from r²SCAN in VASP, lined up by the atoms' potentials in each slab's middle, and followed to the interface along any field there.", "check_against_measurements": {"summary": "The valence offsets were compared with published measurements on 103 pairs, whatever face was measured, and the conduction offsets on 40, many of them derived from measured gaps. They were 0.91 and 0.93 eV off (root mean square). Half of the valence offsets were within 0.38 eV, but 19 missed by over 1 eV, and the worst by 3.9 eV. Sorted afterwards, those with a face that is said to be made neutral by a partly filled plane, or with a warning of a field, did no better than predicting no change, and those with a gap of over 6 eV were about 1.2 eV off. The work and the dipole are unchecked. About a fifth of the library was added after this comparison: most of its magnets, ordered alloys and semimetals, every crystal of over 24 atoms, and those with Pr, Nd or a noble gas.", "properties": {"valence offset": {"bar": "missed, with a mean error in a change of 0.92 eV, against a bar of 0.35 and 1.76 for predicting no change", "least_change_taken_as_resolved": "0.95 eV"}, "conduction offset": {"bar": "missed, with a mean error in a change of 0.70 eV, against a bar of 0.35 and 1.42 for predicting no change", "least_change_taken_as_resolved": "0.95 eV"}}}, "warnings": ["Under this face, InGaAs₂'s ordered cell has planes with unlike shares of In and Ga, where a random alloy's are alike. So its bare levels and the values belong to this ordering and ending, and needn't be the alloy's.", "InGaAs₂ is a small ordered cell, which stands for a crystal whose mixed atoms are usually disordered. Its gap and band edges may differ from a random one's by a few tenths of an eV.", "Nothing tests how far the two crystals would react in time, or whether this interface could be grown. Other faces, endings or oxygen contents can give very different values."], "substrate": {"formula": "CsBr", "space_group": "Pm-3m", "lattice_lengths_A": [4.271, 4.271, 4.271], "face": "(110)", "cells_in_the_ending": 1, "outer_planes_before_relaxing": "CsBr, CsBr at 3.0 Å", "on_the_relaxed_bare_face": "each element's outermost atom lies at a depth of 0.0 Å for Br and 0.0 Å for Cs", "hse06_gap_eV": 5.57, "r2scan_rvv10_gap_without_spin_orbit_coupling_eV": 5.26, "spin_orbit_coupling_included": true, "bare_ionisation_energy_eV": 6.1, "bare_electron_affinity_eV": 0.53}, "film": {"formula": "InGaAs2", "space_group": "P-4m2", "lattice_lengths_A": [4.129, 4.129, 5.929], "face": "(100)", "cells_in_the_ending": 1, "outer_planes_before_relaxing": "InAs, GaAs at 2.1 Å", "on_the_relaxed_bare_face": "each element's outermost atom lies at a depth of 0.0 Å for As, 0.6 Å for In and 2.1 Å for Ga", "note": "The lattice lengths are the unstrained crystal's, and the bare levels the strained film's.", "hse06_gap_eV": 0.56, "r2scan_rvv10_gap_without_spin_orbit_coupling_eV": 0.33, "spin_orbit_coupling_included": true, "bare_ionisation_energy_eV": 5.02, "bare_electron_affinity_eV": 4.46}, "fit": "1 cell of InGaAs₂(100) on 1 of CsBr(110), with [010] along [001], in 25.8 Å² and 36 atoms; the film is strained by +3.4% and +1.9% in the plane and −1.3% along its normal", "values": {"valence_offset_eV": 2.9, "conduction_offset_eV": -2.1, "work_of_separation_J_per_m2": 0.38, "shortest_distance_across_A": 3.19, "interface_dipole_eV": 1.83, "alignment": "straddling (type I), with the lower conduction edge in InGaAs₂ and the higher valence edge in InGaAs₂"}, "standard_errors": {}, "definitions": {"valence_offset_eV": "The film's valence edge less the substrate's.", "conduction_offset_eV": "The film's conduction edge less the substrate's.", "work_of_separation_J_per_m2": "The energy to part the interface into two relaxed slabs, with the film still strained.", "shortest_distance_across_A": "The shortest distance between an atom of the substrate and one of the film.", "interface_dipole_eV": "How far joining raises the film's levels against the substrate's, from where a common vacuum level puts them."}, "search": ["the learned potential PET-MAD, with D3's dispersion, relaxed 32 placings of 2 pairs of endings, and has a work of separation of 0.35 J/m² for this one", "CsBr ends, before relaxing and in one cell of its face, in CsBr, CsBr at 3.0 Å", "InGaAs₂ ends, before relaxing and in one cell of its face, in InAs, GaAs at 2.1 Å", "InGaAs₂'s indices are on its ordered cell's axes, and its (100) is the (110) face of its parent zincblende"], "other_endings": ["in the same DFT with InGaAs₂ ending in GaAs, InAs at 2.1 Å, which ranks 0.14 J/m² behind: valence offset +1.08 eV, conduction offset −3.92 eV, dipole +0.23 eV and work of separation 0.25 J/m², with a bare ionisation energy of 5.24 eV for InGaAs₂ and As–Cs nearest across (its joined cell's furthest atom, of Ga, moved 0.56 Å)"], "bonding": "shortest distance across 3.19 Å (In–Br, the film's atom first); contacts within 1.17 times their covalent radii and 0.7 Å of both atoms' shortest: As–Cs 3.9 per nm² at 3.42 Å", "structure": {"cell_A": [[4.271, 0.0, 0.0], [0.0, 6.04, 0.0], [0.0, 0.0, 56.0]], "symbols": "Cs Br Cs Br Cs Br Cs Br Cs Br Cs Br Ga As In As Ga As In As Ga As In As Ga As In As Ga As In As Ga As In As", "substrate_atoms": 12, "positions_from_the_learned_potential_A": [[0.0, 3.02, 7.55], [2.13, 6.04, 7.54], [0.01, 0.01, 10.56], [2.13, 3.02, 10.56], [0.0, 3.02, 13.59], [2.14, 0.0, 13.59], [0.0, 0.0, 16.61], [2.14, 3.02, 16.61], [4.24, 3.02, 19.69], [2.11, 6.03, 19.6], [4.26, 0.08, 22.53], [2.06, 2.98, 22.88], [4.06, 0.6, 47.72], [1.92, 1.68, 48.46], [1.93, 3.21, 46.28], [4.06, 4.8, 46.11], [4.06, 0.22, 44.09], [1.92, 1.6, 44.14], [1.92, 3.24, 42.08], [4.05, 4.82, 42.08], [4.05, 0.21, 40.04], [1.92, 1.58, 40.04], [1.92, 3.24, 38.0], [4.05, 4.82, 38.01], [4.05, 0.21, 35.97], [1.92, 1.58, 35.97], [1.92, 3.24, 33.93], [4.05, 4.82, 33.93], [4.05, 0.21, 31.89], [1.92, 1.58, 31.89], [1.92, 3.23, 29.84], [4.06, 4.83, 29.88], [4.06, 0.18, 27.84], [1.93, 1.55, 27.77], [1.92, 3.52, 26.05], [4.05, 4.97, 25.75]], "relaxed_positions_A": [[0.0, 3.02, 7.55], [2.13, 6.04, 7.54], [0.01, 0.01, 10.56], [2.13, 3.02, 10.56], [0.0, 3.02, 13.59], [2.14, 0.0, 13.59], [0.0, 0.0, 16.61], [2.14, 3.02, 16.61], [4.24, 3.03, 19.69], [2.12, 6.04, 19.59], [4.25, 0.08, 22.54], [2.06, 2.99, 22.87], [4.06, 0.6, 47.7], [1.93, 1.68, 48.45], [1.93, 3.21, 46.26], [4.07, 4.8, 46.1], [4.06, 0.22, 44.08], [1.93, 1.6, 44.13], [1.92, 3.24, 42.07], [4.06, 4.82, 42.07], [4.06, 0.21, 40.03], [1.92, 1.58, 40.03], [1.92, 3.24, 37.99], [4.06, 4.82, 37.99], [4.06, 0.21, 35.96], [1.92, 1.58, 35.95], [1.92, 3.24, 33.92], [4.06, 4.82, 33.92], [4.06, 0.21, 31.88], [1.92, 1.58, 31.88], [1.93, 3.22, 29.82], [4.06, 4.82, 29.87], [4.07, 0.17, 27.83], [1.93, 1.54, 27.75], [1.93, 3.51, 26.02], [4.06, 4.96, 25.74]], "largest_force_eV_per_A": 0.015}, "run_times": ["structure search with the learned potential PET-MAD and D3 (36 atoms): 87 s on 16 vCPUs (AMD EPYC).", "r²SCAN+rVV10 potentials and edges of a bulk crystal in our DFT code, 2 runs (2 to 4 atoms): 4 to 6 s each on 16 vCPUs (AMD EPYC, Intel Xeon).", "HSE06 band edges of a bulk crystal in our DFT code, 2 runs (2 to 4 atoms): 6 to 7 s each on 16 vCPUs (AMD EPYC).", "r²SCAN+rVV10 relaxation of a slab in our DFT code, 5 runs (12 to 36 atoms): 15 to 151 s each on 16 vCPUs (Intel Xeon).", "r²SCAN+rVV10 single point of a slab in our DFT code, 5 runs (12 to 36 atoms): 9 to 45 s each on 16 vCPUs (AMD EPYC, Intel Xeon)."]}